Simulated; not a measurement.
{"material": "P4/nmm LaSF(001) on Fd-3m Ge(100)", "family": "junctions of semiconductors and insulators", "design": {"substrate": "Ge", "film": "LaSF", "fit": 1}, "method": "One abrupt interface between two stoichiometric slabs in vacuum, at 0 K, with the film strained to the substrate. Indices are on the axes of each space group's standard setting. Each crystal was relaxed beforehand in r²SCAN+rVV10 in VASP. The learned potential PET-MAD ranked its faces and endings, and with D3 chose the arrangement, and but for magnetic metals and some other magnets set the film's thinning and inner displacements and each slab's far face, which DFT holds as they are. r²SCAN+rVV10 in our DFT code (PAW, 480 eV, dipole correction) relaxed up to 6 Å on each side of the interface, and the same atoms of each slab alone, for up to three pairs of endings. The values are those of the pair with the highest work of separation less the cost of its two cuts, which is the potential's less what the bare slabs gain in DFT. Band edges are those of the unstrained bulk crystals in HSE06, plus any spin–orbit shift from r²SCAN in VASP, lined up by the atoms' potentials in each slab's middle, and followed to the interface along any field there.", "check_against_measurements": {"summary": "The valence offsets were compared with published measurements on 103 pairs, whatever face was measured, and the conduction offsets on 40, many of them derived from measured gaps. They were 0.91 and 0.93 eV off (root mean square). Half of the valence offsets were within 0.38 eV, but 19 missed by over 1 eV, and the worst by 3.9 eV. Sorted afterwards, those with a face that is said to be made neutral by a partly filled plane, or with a warning of a field, did no better than predicting no change, and those with a gap of over 6 eV were about 1.2 eV off. The work and the dipole are unchecked. About a fifth of the library was added after this comparison: most of its magnets, ordered alloys and semimetals, every crystal of over 24 atoms, and those with Pr, Nd or a noble gas.", "properties": {"valence offset": {"bar": "missed, with a mean error in a change of 0.92 eV, against a bar of 0.35 and 1.76 for predicting no change", "least_change_taken_as_resolved": "0.95 eV"}, "conduction offset": {"bar": "missed, with a mean error in a change of 0.70 eV, against a bar of 0.35 and 1.42 for predicting no change", "least_change_taken_as_resolved": "0.95 eV"}}}, "known_limit": "Our DFT code often warns that a k-mesh, which is shifted off Γ, lacks the crystal's symmetry. For 107 bulk crystals with that warning, the HSE06 gaps were within 0.1 eV of VASP's. Its effect on the slabs is untested.", "warnings": ["Nothing tests how far the two crystals would react in time, or whether this interface could be grown. Other faces, endings or oxygen contents can give very different values."], "caution": "Some of these results are doubtful; see the notes after them.", "substrate": {"formula": "Ge", "space_group": "Fd-3m", "lattice_lengths_A": [5.658, 5.658, 5.658], "face": "(100)", "cells_in_the_ending": 1, "outer_planes_before_relaxing": "Ge, Ge at 1.4 Å, Ge at 2.8 Å", "hse06_gap_eV": 0.67, "r2scan_rvv10_gap_without_spin_orbit_coupling_eV": 0.44, "spin_orbit_coupling_included": true, "bare_ionisation_energy_eV": 4.65, "bare_electron_affinity_eV": 3.98}, "film": {"formula": "LaSF", "space_group": "P4/nmm", "lattice_lengths_A": [4.039, 4.039, 6.932], "face": "(001)", "cells_in_the_ending": 1, "outer_planes_before_relaxing": "S, La at 0.8 Å, F₂ at 2.4 Å", "on_the_relaxed_bare_face": "each element's outermost atom lies at a depth of 0.0 Å for S, 0.9 Å for La and 2.5 Å for F", "note": "The lattice lengths are the unstrained crystal's, and the bare levels the strained film's.", "hse06_gap_eV": 2.35, "r2scan_rvv10_gap_without_spin_orbit_coupling_eV": 1.82, "spin_orbit_coupling_included": true, "bare_ionisation_energy_eV": 7.03, "bare_electron_affinity_eV": 4.68}, "fit": "1 cell of LaSF(001) on 1 of Ge(100), with [010] along [011], in 16.0 Å² and 36 atoms; the film is strained by −0.9% and −0.9% in the plane and +1.1% along its normal", "values": {"valence_offset_eV": -2.65, "conduction_offset_eV": -0.97, "work_of_separation_J_per_m2": 0.93, "shortest_distance_across_A": 2.47, "interface_dipole_eV": -0.28, "alignment": "a broken gap (type III), with the lower conduction edge in LaSF and the higher valence edge in Ge"}, "standard_errors": {"valence_offset_eV": 0.2, "conduction_offset_eV": 0.2, "interface_dipole_eV": 0.2}, "definitions": {"valence_offset_eV": "The film's valence edge less the substrate's.", "conduction_offset_eV": "The film's conduction edge less the substrate's.", "work_of_separation_J_per_m2": "The energy to part the interface into two relaxed slabs, with the film still strained.", "shortest_distance_across_A": "The shortest distance between an atom of the substrate and one of the film.", "interface_dipole_eV": "How far joining raises the film's levels against the substrate's, from where a common vacuum level puts them.", "standard_errors": "Rough allowances for tied endings, a field in a slab, charge in r²SCAN's bands or a semimetal's gap on the k-mesh. They aren't statistical, and leave out the method's own error."}, "search": ["the learned potential PET-MAD, with D3's dispersion, relaxed 32 placings, and has a work of separation of 0.93 J/m² for this one", "Ge ends, before relaxing and in one cell of its face, in Ge, Ge at 1.4 Å, Ge at 2.8 Å", "LaSF ends, before relaxing and in one cell of its face, in S, La at 0.8 Å, F₂ at 2.4 Å", "the far face of Ge, away from the interface, is capped with hydrogen, which the count of atoms includes"], "other_endings": [], "bonding": "shortest distance across 2.47 Å (S–Ge, the film's atom first); contacts within 1.17 times their covalent radii and 0.7 Å of both atoms' shortest: S–Ge 6.2 per nm² at 2.47 Å", "structure": {"cell_A": [[4.001, 0.0, 0.0], [0.0, 4.001, 0.0], [0.0, 0.0, 57.6]], "symbols": "Ge Ge Ge Ge Ge Ge Ge Ge Ge Ge Ge Ge Ge Ge Ge Ge H H S La F F La S S La F F La S S La F F La S", "substrate_atoms": 18, "positions_from_the_learned_potential_A": [[0.01, 2.01, 8.17], [0.0, 0.01, 9.55], [2.0, 0.0, 10.96], [2.0, 2.0, 12.38], [-0.0, 2.0, 13.8], [-0.0, 4.0, 15.21], [2.0, 4.0, 16.63], [2.0, 2.0, 18.04], [0.0, 2.0, 19.46], [0.0, 0.0, 20.87], [2.0, -0.0, 22.28], [2.0, 2.0, 23.7], [4.0, 2.0, 25.12], [3.93, 4.0, 26.54], [1.93, 3.98, 27.99], [2.66, 1.98, 29.28], [1.19, 2.02, 7.23], [2.81, 2.01, 7.23], [3.44, 0.64, 50.37], [1.44, 2.63, 49.46], [3.45, 2.63, 47.83], [1.45, 0.63, 47.83], [3.44, 0.63, 46.21], [1.44, 2.63, 45.37], [3.44, 0.63, 43.26], [1.44, 2.63, 42.41], [3.44, 2.63, 40.81], [1.44, 0.63, 40.81], [3.44, 0.63, 39.2], [1.44, 2.63, 38.36], [3.44, 0.63, 36.25], [1.44, 2.63, 35.46], [3.45, 2.63, 33.77], [1.44, 0.62, 33.77], [3.42, 0.66, 32.2], [1.42, 2.62, 31.3]], "relaxed_positions_A": [[0.01, 2.01, 8.17], [0.0, 0.01, 9.55], [2.0, 0.0, 10.96], [2.0, 2.0, 12.38], [0.0, 2.0, 13.8], [0.0, 4.0, 15.21], [2.0, 4.0, 16.63], [2.0, 2.0, 18.04], [0.0, 2.0, 19.46], [0.0, 0.0, 20.87], [2.0, 0.0, 22.28], [2.0, 2.0, 23.7], [4.0, 1.99, 25.12], [3.95, 3.99, 26.55], [1.94, 3.98, 28.0], [2.67, 1.99, 29.31], [1.19, 2.02, 7.23], [2.81, 2.01, 7.23], [3.44, 0.66, 50.36], [1.44, 2.65, 49.44], [3.45, 2.65, 47.81], [1.45, 0.65, 47.81], [3.44, 0.65, 46.19], [1.44, 2.65, 45.35], [3.45, 0.65, 43.24], [1.44, 2.65, 42.4], [3.45, 2.65, 40.8], [1.44, 0.65, 40.79], [3.45, 0.65, 39.19], [1.44, 2.65, 38.35], [3.45, 0.65, 36.24], [1.45, 2.65, 35.4], [3.45, 2.65, 33.79], [1.44, 0.64, 33.78], [3.43, 0.69, 32.17], [1.42, 2.64, 31.33]], "largest_force_eV_per_A": 0.022}, "notes_on_the_results": {"warnings": ["Alone, the slab of Ge has states deep in its gap, as a face that isn't fully reconstructed does. Its bare levels, the dipole and the work may therefore be far from a real surface's, and so may the line-up where the crystals hardly bond.", "In r²SCAN's narrower gaps the two crystals' bands overlap, so charge that passes between them may make the offsets too small."]}, "run_times": ["structure search with the learned potential PET-MAD and D3 (36 atoms): 71 s on 16 vCPUs (Intel Xeon).", "r²SCAN+rVV10 potentials and edges of a bulk crystal in our DFT code, 2 runs (2 to 6 atoms): 3 to 9 s each on 16 vCPUs (AMD EPYC, Intel Xeon).", "HSE06 band edges of a bulk crystal in our DFT code, 2 runs (2 to 6 atoms): 4 to 19 s each on 16 vCPUs (AMD EPYC, Intel Xeon).", "r²SCAN+rVV10 relaxation of a slab in our DFT code, 3 runs (18 to 36 atoms): 28 to 68 s each on 16 vCPUs (AMD EPYC, Intel Xeon).", "r²SCAN+rVV10 single point of a slab in our DFT code, 3 runs (18 to 36 atoms): 13 to 30 s each on 16 vCPUs (AMD EPYC)."]}